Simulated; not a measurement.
{"material": "amorphous Si₈₅Y₁₅ oxynitride with 26% N", "family": "silicate, aluminate and oxynitride glasses", "design": {"Al": 0, "Mg": 0, "Sr": 0, "La": 0, "Y": 15, "Sc": 0, "Ta": 0, "Ti": 0, "nitrogen": 26}, "nominal_atomic_percent": {"Si": 31.44, "Y": 5.55, "O": 46.63, "N": 16.38}, "method": "One small cell of this glass, which a learned potential quenched from the melt. r²SCAN in the DFT code relaxed the atoms without spin, in a cell whose volume the potential had set, and HSE06 was run on the result. A gap lies between a cell's highest filled and lowest empty levels at Γ, so tail and defect states count. The formation energy is from the elements' crystals and O₂ and N₂ molecules, with no correction. The quench is many orders of magnitude faster than any real melt's, and the glass has no hydrogen or pores, so a deposited film may be denser or lighter. This composition may crystallise, unmix or lose nitrogen when it is really melted.", "check_against_measurements": "None of these values has been checked against measurements.", "atoms_in_the_cell": {"N": 14, "O": 37, "Si": 26, "Y": 4}, "shows_crystalline_order": false, "formation_energy_ev_per_atom": -2.418, "r2scan_gap_ev": 4.064, "hse06_gap_ev": 4.994, "relaxation": {"converged": true, "steps": 10, "energy_change_ev": -0.109, "largest_force_left_ev_per_angstrom": 0.031}, "structure_from_the_learned_potential": {"cubic_cell_side_angstrom": 10.262, "positions_angstrom": {"N": [[7.074, 2.21, 8.217], [3.824, 7.269, 0.288], [8.853, 6.11, 5.865], [8.58, 2.659, 5.78], [9.578, 0.949, 7.622], [5.753, 7.15, 8.509], [6.84, 4.615, 6.772], [1.291, 2.769, 6.38], [2.669, 3.665, 8.863], [9.602, 8.915, 5.883], [5.505, 4.494, 9.215], [2.64, 3.921, 4.02], [1.782, 9.409, 7.269], [3.454, 4.463, 1.176]], "O": [[8.01, 8.39, 3.741], [9.584, 3.942, 7.78], [8.368, 0.377, 9.983], [0.44, 9.654, 0.793], [6.193, 7.961, 6.087], [2.078, 1.253, 4.275], [7.107, 10.246, 5.355], [6.478, 0.536, 2.933], [7.055, 9.706, 8.009], [1.343, 6.059, 0.951], [9.775, 8.82, 8.708], [8.011, 5.805, 8.598], [7.605, 5.552, 2.539], [3.12, 7.07, 7.769], [2.637, 0.041, 9.742], [9.501, 4.455, 1.329], [0.157, 2.97, 3.899], [4.889, 2.373, 10.13], [7.287, 3.341, 0.626], [3.119, 8.157, 5.185], [6.009, 2.193, 5.409], [3.871, 3.69, 6.389], [2.686, 10.098, 2.135], [5.325, 7.731, 3.454], [3.057, 6.644, 2.865], [9.16, 0.651, 3.981], [3.379, 1.378, 7.541], [0.136, 7.096, 3.867], [3.876, 2.059, 2.443], [1.085, 6.928, 6.332], [1.358, 1.887, 0.922], [4.373, 5.983, 5.124], [5.028, 4.118, 3.645], [4.439, 0.311, 4.358], [4.414, 9.195, 8.2], [8.001, 2.954, 3.069], [8.511, 8.26, 0.851]], "Si": [[9.353, 9.329, 10.209], [1.779, 0.346, 0.841], [1.56, 2.75, 4.655], [0.025, 9.606, 7.33], [7.004, 2.884, 6.522], [6.39, 5.575, 8.289], [3.287, 0.801, 3.304], [2.948, 6.253, 1.261], [2.325, 7.892, 6.602], [4.137, 7.486, 8.972], [8.493, 9.605, 4.746], [4.0, 4.406, 4.956], [8.975, 2.272, 4.149], [3.916, 7.236, 4.099], [6.328, 3.011, 9.62], [6.046, 8.543, 7.546], [2.767, 2.907, 7.355], [4.037, 3.802, 9.861], [8.015, 4.083, 1.895], [10.025, 7.229, 5.423], [3.006, 10.222, 8.185], [8.555, 5.142, 7.176], [7.989, 0.741, 8.414], [6.006, 0.813, 4.457], [9.902, 2.547, 6.911], [3.755, 3.642, 2.673]], "Y": [[9.68, 6.633, 1.984], [6.852, 6.407, 4.713], [6.631, 8.864, 2.106], [1.063, 3.872, 0.256]]}}, "structure_relaxed_by_dft": {"cubic_cell_side_angstrom": 10.262, "positions_angstrom": {"N": [[7.083, 2.207, 8.223], [3.734, 7.229, 0.208], [8.851, 6.118, 5.901], [8.576, 2.684, 5.779], [9.596, 0.96, 7.619], [5.761, 7.15, 8.504], [6.857, 4.629, 6.793], [1.285, 2.759, 6.35], [2.659, 3.624, 8.858], [9.591, 8.907, 5.909], [5.498, 4.479, 9.215], [2.622, 3.905, 3.989], [1.804, 9.403, 7.264], [3.454, 4.444, 1.149]], "O": [[7.988, 8.415, 3.777], [9.587, 3.925, 7.803], [8.418, 0.418, 9.996], [0.486, 9.65, 0.813], [6.203, 7.982, 6.088], [2.047, 1.263, 4.209], [7.106, 0.023, 5.422], [6.468, 0.546, 2.986], [7.077, 9.698, 8.05], [1.325, 6.011, 0.959], [9.803, 8.851, 8.727], [8.014, 5.778, 8.634], [7.615, 5.541, 2.552], [3.174, 7.057, 7.672], [2.637, 0.079, 9.723], [9.486, 4.417, 1.326], [0.123, 2.975, 3.881], [4.896, 2.343, 10.11], [7.255, 3.337, 0.638], [3.092, 8.169, 5.112], [5.986, 2.222, 5.418], [3.845, 3.715, 6.37], [2.763, 10.082, 2.124], [5.323, 7.733, 3.44], [3.054, 6.641, 2.829], [9.144, 0.652, 4.017], [3.4, 1.378, 7.5], [0.105, 7.094, 3.874], [3.929, 2.05, 2.472], [1.089, 6.931, 6.324], [1.385, 1.874, 0.968], [4.337, 5.998, 5.117], [5.005, 4.16, 3.631], [4.421, 0.325, 4.408], [4.422, 9.184, 8.196], [7.962, 2.951, 3.08], [8.535, 8.305, 0.869]], "Si": [[9.392, 9.355, 10.233], [1.822, 0.342, 0.855], [1.533, 2.746, 4.618], [0.048, 9.612, 7.335], [7.003, 2.9, 6.532], [6.397, 5.575, 8.32], [3.302, 0.803, 3.313], [2.928, 6.226, 1.237], [2.341, 7.896, 6.553], [4.128, 7.466, 8.924], [8.477, 9.619, 4.796], [3.957, 4.423, 4.925], [8.954, 2.272, 4.146], [3.915, 7.234, 4.061], [6.325, 3.005, 9.616], [6.06, 8.546, 7.545], [2.763, 2.901, 7.333], [4.029, 3.763, 9.847], [8.007, 4.074, 1.899], [10.022, 7.225, 5.433], [3.031, 10.225, 8.171], [8.56, 5.135, 7.2], [8.011, 0.748, 8.429], [5.99, 0.812, 4.514], [9.901, 2.552, 6.899], [3.751, 3.632, 2.655]], "Y": [[9.674, 6.619, 1.988], [6.86, 6.394, 4.733], [6.655, 8.908, 2.141], [1.045, 3.844, 0.264]]}}, "run_times": ["a learned potential's quench at 7 K/ps in LAMMPS, 4 melts to a run, 4 runs (400 to 403 atoms): 3,971 to 4,975 s each on 4 vCPUs (AMD EPYC).", "a learned potential's quench of 6 small cells in LAMMPS (81 atoms): 216 s on 4 vCPUs (AMD EPYC).", "r²SCAN relaxation, 6 runs (76 to 81 atoms): 18 to 148 s each on 16 vCPUs (AMD EPYC, Intel Xeon).", "r²SCAN single point, 6 runs (76 to 81 atoms): 6 to 14 s each on 16 vCPUs (AMD EPYC, Intel Xeon).", "HSE06 single point, 6 runs (76 to 81 atoms): 11 to 22 s each on 16 vCPUs (AMD EPYC)."]}